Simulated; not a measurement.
{"formula": "LaMoO4F", "space_group": "C2/m", "property": "Bader charges", "method": {"name": "r²SCAN, with Bader's analysis of the density", "program": "our DFT code", "known_error": "In our tests on over 100 crystals, our DFT code's and VASP's mean charges of an element differed by 0.01 e in the median, and by about 0.3 e at most, in perchlorates, where our DFT code's match a calculation with all the electrons."}, "notes": ["Sites are numbered by element in the order of the structure's list, and are given only where an element's atoms differ by 0.05 e or more.", "A Bader charge is not an oxidation state: in a salt it's usually smaller, and in an alloy it also counts how the atoms share the space.", "Our own script averages the atoms' charges, and gives any maximum of the density on a bond between two like atoms of a non-metal or metalloid to those atoms.", "The remaining notes are on the crystal's structure and ground state.", "In a wide-gap oxide of Ti, V, Nb, Ta, Mo or W, the gap in r²SCAN is typically 0 to 15% below the measured edge of absorption, by our tests."], "caution": "The crystal's structure or ground state is in some doubt; see the notes after the results.", "structure": {"cell": {"a": 9.981, "b": 7.666, "c": 7.152, "beta": 107.79}, "sites": [["La", "4i", 0.2054, 0, 0.11], ["Mo", "4i", 0.3502, 0, 0.7251], ["F", "4i", 0.0127, 0, 0.8248], ["O", "4i", 0.268, 0, 0.4719], ["O", "4i", 0.467, 0, 0.2238], ["O", "8j", 0.2036, 0.3195, 0.1574]], "relaxed_in": "r²SCAN", "starting_structure": "a guess, made by putting other elements into a known structure and scaling its cell"}, "values": {"mean_charges_e": {"La": 2.33, "Mo": 2.74, "O": -1.07, "F": -0.78}, "charges_of_unlike_sites_e": {"O1": -1.03, "O2": -1.04, "O3": -1.11}, "mean_basin_volumes_Å3": {"La": 18.1, "Mo": 11.4, "F": 17.7, "O": 18.1}}, "ground_state": {"method": "r²SCAN", "program": "our DFT code", "energy_above_hull_meV_per_atom": 29, "magnetic_order": "none"}, "notes_on_the_results": {"notes": ["The basins leave out 8% of the cell, where the density is under 0.001 electrons per bohr³.", "The remaining notes are on the crystal's structure and ground state.", "The crystal's relaxation moved far from the starting structure.", "Another structure of this formula, one built by analogy with a form of SmMoO₄F, in space group P2_1/c, lies 19 meV per atom below the crystal."]}, "run_times": {"this_property": ["Our DFT code, r²SCAN single point with Bader charges (14 atoms, 144 k-points): 51 s on 4 vCPUs (Intel Xeon)."]}}